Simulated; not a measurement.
{"material": "amorphous Si₈₇Ti₈Ta₅ oxynitride with 6% N", "family": "silicate, aluminate and oxynitride glasses", "design": {"Al": 0, "Mg": 0, "Sr": 0, "La": 0, "Y": 0, "Sc": 0, "Ta": 5, "Ti": 8, "nitrogen": 6}, "nominal_atomic_percent": {"Si": 29.33, "Ti": 2.7, "Ta": 1.69, "O": 62.31, "N": 3.98}, "method": "One small cell of this glass, which a learned potential quenched from the melt. r²SCAN in the DFT code relaxed the atoms without spin, in a cell whose volume the potential had set, and HSE06 was run on the result. A gap lies between a cell's highest filled and lowest empty levels at Γ, so tail and defect states count. The formation energy is from the elements' crystals and O₂ and N₂ molecules, with no correction. The quench is many orders of magnitude faster than any real melt's, and the glass has no hydrogen or pores, so a deposited film may be denser or lighter. This composition may crystallise, unmix or lose nitrogen when it is really melted.", "check_against_measurements": "None of these values has been checked against measurements.", "atoms_in_the_cell": {"N": 3, "O": 50, "Si": 24, "Ta": 1, "Ti": 2}, "shows_crystalline_order": false, "formation_energy_ev_per_atom": -2.763, "r2scan_gap_ev": 3.245, "hse06_gap_ev": 4.459, "relaxation": {"converged": true, "steps": 6, "energy_change_ev": -0.103, "largest_force_left_ev_per_angstrom": 0.058}, "structure_from_the_learned_potential": {"cubic_cell_side_angstrom": 10.645, "positions_angstrom": {"N": [[7.295, 2.598, 2.521], [4.043, 5.416, 6.453], [9.338, 7.916, 7.181]], "O": [[1.202, 0.759, 5.008], [3.88, 6.351, 1.434], [6.908, 10.362, 1.519], [0.982, 6.933, 3.606], [0.613, 2.839, 1.197], [1.176, 9.696, 2.904], [5.495, 4.26, 8.508], [0.819, 0.433, 0.172], [1.542, 3.142, 6.091], [6.203, 1.764, 8.976], [1.437, 5.231, 1.57], [4.679, 9.785, 5.034], [2.223, 8.164, 0.816], [1.261, 7.399, 8.07], [9.854, 8.075, 1.659], [0.128, 9.747, 8.597], [6.231, 0.19, 6.855], [1.712, 1.061, 7.625], [6.595, 4.849, 2.023], [9.262, 4.417, 1.387], [9.146, 10.01, 10.574], [9.725, 1.58, 9.196], [3.71, 7.047, 9.532], [4.315, 7.258, 4.573], [7.473, 8.122, 0.384], [0.777, 5.535, 5.933], [0.064, 4.418, 3.546], [6.513, 0.596, 4.02], [8.037, 3.265, 7.964], [7.236, 9.015, 5.257], [9.853, 7.571, 9.793], [3.774, 2.653, 7.591], [2.229, 8.959, 5.152], [5.784, 4.873, 4.444], [6.308, 9.892, 9.47], [10.576, 3.938, 8.028], [4.888, 8.684, 0.683], [4.088, 0.296, 8.544], [4.746, 2.863, 3.419], [3.245, 5.118, 3.667], [3.63, 3.777, 1.361], [2.63, 1.476, 1.919], [9.301, 6.446, 4.653], [2.56, 2.075, 9.94], [3.835, 8.194, 6.993], [2.415, 4.774, 8.103], [7.32, 3.652, 10.425], [10.232, 9.373, 4.909], [5.139, 1.346, 1.534], [9.993, 1.827, 6.636]], "Si": [[10.473, 8.135, 8.384], [1.086, 9.877, 4.504], [0.157, 4.213, 1.911], [9.059, 8.412, 0.281], [6.095, 3.821, 3.225], [3.708, 7.601, 0.418], [0.153, 5.795, 4.435], [4.35, 5.634, 4.805], [5.721, 0.335, 8.416], [4.08, 4.235, 7.628], [6.738, 3.27, 8.967], [1.651, 1.724, 0.63], [0.951, 1.65, 6.309], [3.021, 1.511, 8.473], [3.761, 8.532, 5.417], [6.511, 1.029, 2.42], [6.186, 10.276, 5.302], [1.151, 4.4, 7.044], [3.031, 5.141, 2.046], [10.286, 0.141, 9.739], [6.354, 9.316, 0.36], [9.54, 2.655, 7.982], [7.722, 3.842, 1.34], [3.989, 2.341, 2.057]], "Ta": [[8.923, 8.154, 5.46]], "Ti": [[2.985, 6.852, 7.889], [0.963, 8.073, 2.145]]}}, "structure_relaxed_by_dft": {"cubic_cell_side_angstrom": 10.645, "positions_angstrom": {"N": [[7.259, 2.619, 2.515], [4.019, 5.393, 6.416], [9.357, 7.948, 7.164]], "O": [[1.194, 0.733, 5.028], [3.892, 6.337, 1.405], [6.921, 10.365, 1.536], [1.025, 6.931, 3.591], [0.612, 2.842, 1.198], [1.228, 9.704, 2.922], [5.489, 4.266, 8.474], [0.823, 0.439, 0.185], [1.542, 3.115, 6.094], [6.18, 1.771, 8.982], [1.432, 5.241, 1.537], [4.637, 9.788, 5.063], [2.236, 8.186, 0.822], [1.265, 7.413, 8.09], [9.89, 8.078, 1.647], [0.114, 9.77, 8.608], [6.205, 0.189, 6.863], [1.718, 1.047, 7.638], [6.617, 4.885, 2.03], [9.26, 4.415, 1.382], [9.15, 10.023, 10.592], [9.729, 1.609, 9.224], [3.721, 7.068, 9.533], [4.298, 7.254, 4.55], [7.487, 8.128, 0.395], [0.814, 5.532, 5.927], [0.082, 4.429, 3.535], [6.455, 0.59, 4.029], [8.032, 3.261, 7.969], [7.207, 9.017, 5.256], [9.842, 7.593, 9.776], [3.778, 2.633, 7.588], [2.2, 8.919, 5.196], [5.808, 4.892, 4.435], [6.316, 9.906, 9.485], [10.577, 3.933, 8.003], [4.908, 8.683, 0.691], [4.085, 0.277, 8.565], [4.74, 2.9, 3.404], [3.265, 5.106, 3.624], [3.609, 3.757, 1.331], [2.634, 1.472, 1.927], [9.348, 6.461, 4.644], [2.56, 2.071, 9.941], [3.821, 8.139, 6.999], [2.423, 4.77, 8.105], [7.283, 3.643, 10.435], [10.219, 9.339, 4.864], [5.13, 1.331, 1.538], [9.991, 1.796, 6.664]], "Si": [[10.481, 8.162, 8.386], [1.079, 9.851, 4.52], [0.16, 4.227, 1.903], [9.072, 8.427, 0.286], [6.1, 3.841, 3.211], [3.711, 7.616, 0.43], [0.184, 5.804, 4.428], [4.355, 5.628, 4.783], [5.714, 0.333, 8.428], [4.074, 4.217, 7.59], [6.72, 3.278, 8.96], [1.661, 1.731, 0.642], [0.941, 1.628, 6.332], [3.027, 1.496, 8.481], [3.746, 8.503, 5.425], [6.5, 1.029, 2.433], [6.158, 10.257, 5.314], [1.164, 4.384, 7.031], [3.027, 5.129, 2.008], [10.283, 0.167, 9.756], [6.373, 9.325, 0.37], [9.537, 2.657, 7.985], [7.71, 3.861, 1.336], [3.993, 2.344, 2.059]], "Ta": [[8.91, 8.147, 5.453]], "Ti": [[2.978, 6.844, 7.914], [0.982, 8.088, 2.155]]}}, "run_times": ["a learned potential's quench at 7 K/ps in LAMMPS, 4 melts to a run, 4 runs (398 to 401 atoms): 3,337 to 4,478 s each on 4 vCPUs (AMD EPYC).", "a learned potential's quench of 6 small cells in LAMMPS (80 atoms): 223 s on 4 vCPUs (AMD EPYC).", "r²SCAN relaxation, 6 runs (80 atoms): 35 to 70 s each on 16 vCPUs (AMD EPYC, Intel Xeon).", "r²SCAN single point, 6 runs (80 atoms): 7 to 12 s each on 16 vCPUs (AMD EPYC, Intel Xeon).", "HSE06 single point, 6 runs (80 atoms): 14 to 47 s each on 16 vCPUs (AMD EPYC, Intel Xeon)."]}